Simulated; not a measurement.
{"property": "segregation of a dopant, solute or vacancy to a planar fault", "host": "W", "host_structure": "bcc", "fault": "coherent twin boundary on (1 1 2)", "guest": "Zn on a site of W", "series": ["Guests on sites of W at the coherent twin boundary on (1 1 2) in bcc W"], "definition": "A segregation energy is that of the cell with the guest at a site, less that with it at the reference, 9.1 Å from the fault's middle. A negative one means that the fault binds the guest. The crystal is mirrored across the boundary.", "method": "r²SCAN, with plane waves and PAW, in a fixed periodic cell of 168 sites, in which the faults lie 18 Å apart and the guest 9.0 Å from its images. The learned potential PET-MAD, which knows no charge, relaxed 15 starts, with the guest or its neighbours pushed off each site. r²SCAN relaxed every atom, from each ideal site, keeping each start's symmetry, with each grain's centre held sideways, and also the joint centre of the two twin planes. The plane waves faded out smoothly about a cutoff of 360 eV, with Gaussian smearing of 0.2 eV, and energies are taken to zero width. It was relaxed on 4×4×1 k-points, and its energy is on 7×7×2. The DFT code's search for lower electronic states ran on each final structure, on the coarser mesh, and included magnetic ones. PBEsol and RPBE repeated the main sites as single points on r²SCAN's structures, at 330 and 330 eV. The structures were scaled by 0.995 for PBEsol and 1.009 for RPBE, which brings the pure host to that functional's own volume. There is no spin–orbit coupling, and no vibration or temperature. Neighbours are listed out to 3.35 Å, or to 1.22 times the nearest one's distance if that is more.", "known_errors": "These segregation energies haven't been checked against measurements. Wider or longer cells, or denser k-meshes, moved the energies of ten substitutional solutes in nonmagnetic elemental metals by 0.005 eV (5%) on average, and at most by 0.02. Larger cells weren't tried in compounds. A search with three times the starts and no symmetry changed one of 13 cases drawn at random, none of them an interstitial, by over 0.01 eV. That was Ni in TiN, by 0.06, which can leave its site in several directions. A metal's expansion is an estimate, corrected by the finer mesh's stress and a guessed stiffness, and can differ by 0.05 Å from its relaxed structure's.", "segregation_energy_on_the_site_nearest_the_fault's_middle_eV": {"r2SCAN": 0.078, "PBEsol": 0.104, "RPBE": 0.092}, "agreement": "The methods agree on the sign. They span 0.026, or 28% of their mean size.", "lowest_site_near_the_fault": {"height_ang": -1.37, "segregation_energy_eV": {"r2SCAN": -0.38, "PBEsol": -0.312, "RPBE": -0.315}}, "sites": [{"height_ang": 0.0, "segregation_energy_eV": {"r2SCAN": 0.078, "PBEsol": 0.104, "RPBE": 0.092}, "r2SCAN": {"without_the_guest": {"neighbours_ang": "2 W at 2.744, 6 W at 2.787, 4 W at 3.190, 2 W at 3.215", "bader_charge_e": 0.02}, "neighbours_ang": "1 W at 2.754, 2 W at 2.775, 5 W at 2.805, 4 W at 3.131, 2 W at 3.226", "move_off_the_site_ang": 0.05, "bader_charge_e": 0.0, "segregation_on_the_coarser_mesh_eV": 0.063}}, {"height_ang": -1.37, "segregation_energy_eV": {"r2SCAN": -0.38, "PBEsol": -0.312, "RPBE": -0.315}, "r2SCAN": {"without_the_guest": {"neighbours_ang": "1 W at 2.721, 2 W at 2.729, 3 W at 2.743, 2 W at 2.788, 1 W at 3.154, 2 W at 3.161, 2 W at 3.190", "bader_charge_e": -0.02}, "neighbours_ang": "1 W at 2.700, 1 W at 2.718, 2 W at 2.731, 1 W at 2.769, 1 W at 2.774, 2 W at 2.816, 1 W at 3.074, 2 W at 3.113, 2 W at 3.175", "move_off_the_site_ang": 0.03, "bader_charge_e": -0.08, "segregation_on_the_coarser_mesh_eV": -0.406}}, {"height_ang": -2.63, "segregation_energy_eV": {"r2SCAN": 0.067}, "r2SCAN": {"without_the_guest": {"neighbours_ang": "2 W at 2.729, 3 W at 2.743, 2 W at 2.752, 1 W at 2.785, 4 W at 3.163, 1 W at 3.172, 1 W at 3.215", "bader_charge_e": 0.0}, "neighbours_ang": "3 W at 2.759, 1 W at 2.763, 2 W at 2.771, 2 W at 2.785, 2 W at 3.106, 3 W at 3.133, 1 W at 3.211", "move_off_the_site_ang": 0.01, "bader_charge_e": -0.01, "segregation_on_the_coarser_mesh_eV": 0.041}}, {"height_ang": -7.81, "segregation_energy_eV": {"r2SCAN": 0.021}, "r2SCAN": {"without_the_guest": {"neighbours_ang": "7 W at 2.745, 1 W at 2.749, 6 W at 3.170", "bader_charge_e": 0.0}, "neighbours_ang": "8 W at 2.768, 4 W at 3.131, 2 W at 3.134", "move_off_the_site_ang": 0.0, "bader_charge_e": 0.0, "segregation_on_the_coarser_mesh_eV": 0.023}}, {"height_ang": -9.11, "role": "the reference", "stands_at_eV": 0.0, "r2SCAN": {"without_the_guest": {"neighbours_ang": "8 W at 2.745, 6 W at 3.169", "bader_charge_e": 0.0}, "neighbours_ang": "4 W at 2.766, 4 W at 2.770, 6 W at 3.131", "move_off_the_site_ang": 0.0, "bader_charge_e": 0.01}}], "relaxation_volume_at_the_reference_from_the_cell's_pressure_r2SCAN_ang3": -1.7, "clean_fault_r2SCAN": {"energy_mJ_per_m2": 827, "expansion_along_the_normal_ang": 0.09, "volume_for_each_site_ang3": 16.0}, "perfect_crystal_r2SCAN": {"space_group": "Im-3m (229)", "unstrained_cell_to_which_the_indices_refer": {"a_ang": 3.169, "b_ang": 3.169, "c_ang": 3.169, "alpha": 90.0, "beta": 90.0, "gamma": 90.0}, "bulk_modulus_at_fixed_shape_and_sites_GPa": 319}, "structures_r2SCAN": {"about": "The atoms are those nearest the guest, in Å from it, with z along the fault's normal.", "cell_ang": [[0.0, -8.963, 0.0], [8.233, 4.482, 0.0], [0.0, 0.0, 36.425]], "at_a_height_of_0.0_ang": ["Zn 0.000 0.000 0.000", "W -2.754 0.000 0.000", "W -0.843 0.000 -2.644", "W -0.843 0.000 2.644", "W 2.804 0.000 0.000", "W 0.989 -2.243 -1.363", "W 0.989 -2.243 1.363", "W 0.989 2.243 -1.363", "W 0.989 2.243 1.363", "W -1.746 2.220 -1.350", "W -1.746 2.220 1.350", "W -1.746 -2.220 -1.350", "W -1.746 -2.220 1.350", "W 1.878 0.000 -2.623", "W 1.878 0.000 2.623", "W -3.600 0.000 -2.632", "W -3.600 0.000 2.632", "W 0.048 4.482 0.000", "W 0.073 -2.244 -3.937", "W 0.073 -2.244 3.937", "W 0.073 2.244 -3.937", "W 0.073 2.244 3.937", "W 3.728 -2.236 -1.371", "W 3.728 -2.236 1.371", "W 3.728 2.236 -1.371", "W 3.728 2.236 1.371"], "at_the_reference": ["Zn 0.000 0.000 0.000", "W -0.921 0.000 -2.607", "W 0.921 0.000 2.607", "W 2.768 0.000 -0.001", "W -2.768 0.000 0.001", "W -0.923 2.265 1.302", "W 0.923 2.265 -1.302", "W -0.923 -2.265 1.302", "W 0.923 -2.265 -1.302", "W -1.805 0.000 2.556", "W 1.805 0.000 -2.556", "W -1.811 2.214 -1.277", "W 1.811 2.214 1.277", "W -1.811 -2.214 -1.277", "W 1.811 -2.214 1.277", "W -3.655 -2.240 1.296", "W 3.655 2.240 -1.296", "W -3.655 2.240 1.296", "W 3.655 -2.240 -1.296", "W 0.000 -4.482 0.000", "W 0.005 2.243 3.883", "W -0.005 2.243 -3.883", "W 0.005 -2.243 3.883", "W -0.005 -2.243 -3.883", "W 3.668 0.000 2.586", "W -3.668 0.000 -2.586"]}, "run_times": ["r²SCAN relaxation of the perfect crystal, in the DFT code (1 atoms): 11 s on 8 vCPUs (AMD EPYC).", "a search of a boundary's structures on the learned potential PET-MAD (28 atoms): 39 s on 16 vCPUs (Intel Xeon).", "r²SCAN relaxation of a fault, with single points of it and of the perfect crystal, in the DFT code (28 atoms): 978 s on 16 vCPUs (AMD EPYC).", "a search of a guest's sites and forms on the learned potential PET-MAD (168 atoms): 53 s on 16 vCPUs (AMD EPYC).", "r²SCAN runs of the wide cell without a guest, in the DFT code, 2 runs (168 atoms): 112 to 742 s each on 16 vCPUs (AMD EPYC).", "r²SCAN relaxation and single point of a guest at one site, in the DFT code, 5 runs (168 atoms): 1,285 to 3,715 s each on 32 vCPUs (AMD EPYC, AMD EPYC 9755, Intel Xeon).", "PBEsol search for the perfect crystal's volume, in the DFT code (1 atoms): 5 s on 8 vCPUs (AMD EPYC).", "PBEsol single points on r²SCAN's structures, in the DFT code, 3 runs (168 atoms): 1,011 to 2,065 s each on 16 vCPUs (Intel Xeon).", "RPBE search for the perfect crystal's volume, in the DFT code (1 atoms): 5 s on 8 vCPUs (AMD EPYC).", "RPBE single points on r²SCAN's structures, in the DFT code, 3 runs (168 atoms): 1,096 to 1,319 s each on 16 vCPUs (AMD EPYC, Intel Xeon)."]}